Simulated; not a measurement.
{"formula": "Fr2RbHg2F7", "space_group": "I4/mmm", "property": "band gap", "method": {"name": "HSE06, without phonons or spin–orbit coupling, but for the values that name the coupling", "program": "dft", "known_error": "In our tests on 150 semiconductors to which it gave 1 to 4 eV, HSE06 missed the measured gap by 0.3 eV on average, and was up to about 1 eV too narrow in ionic ones."}, "notes": ["HSE06's band edges were sought on its k-mesh, at points where the ground state's bands lie at or near their edges, and where its own levels pointed to a narrower gap. So a place that symmetry doesn't fix is usually taken from those bands, and is only rough.", "The change that spin–orbit coupling makes to the gap is from HSE06 made self-consistent with it.", "In our tests on 16 gaps under 4 eV, HSE06 with the coupling was 0.2 eV narrower than measured on average, and it can be 1 eV narrower in an ionic crystal.", "Coordinates of k are in the reciprocal axes of the conventional cell.", "The remaining notes are on the crystal's structure and ground state.", "Nearly all the compounds of Fr from which the hull is built are copies of like elements' compounds, so a missing competing phase is likelier than usual."], "structure": {"cell": {"a": 4.611, "c": 23.809}, "sites": [["Fr", "4e", 0, 0, 0.1822], ["Rb", "2a", 0, 0, 0], ["Hg", "4e", 0, 0, 0.4054], ["F", "2b", 0, 0, 0.5], ["F", "4e", 0, 0, 0.3106], ["F", "8g", 0, 0.5, 0.0895]], "relaxed_in": "r²SCAN", "starting_structure": "a guess, made by putting other elements into another crystal's structure, with its cell estimated from like compounds, by learned potentials and a fit to DFT's volumes"}, "values": {"band_gap_eV": 3.01, "gap_type": "indirect", "valence_top_at": "zone-boundary point k = (0.5, 0.5, 0.5)", "conduction_bottom_at": "Γ", "least_direct_gap_eV": 4.67, "least_direct_gap_at": "near k = (0.18, 0, 0)", "band_gap_with_spin_orbit_eV": 2.9, "least_direct_gap_with_spin_orbit_eV": 4.54}, "ground_state": {"method": "r²SCAN", "program": "dft", "energy_above_hull_meV_per_atom": 7, "band_gap_eV": 1.82, "band_gap_with_spin_orbit_eV": 1.71, "magnetic_order": "none"}, "run_times": {"this_property": ["HSE06 single point with band energies (12 atoms, 49 k-points, bands at 6 k-points): 17 s on 32 vCPUs (Intel Xeon).", "HSE06 single point with band energies (12 atoms, 25 k-points, bands at 3 k-points): 10 s on 16 vCPUs (Intel Xeon).", "HSE06+SOC single point with band energies (12 atoms, 25 k-points, bands at 3 k-points): 9.3 min on 32 vCPUs (Intel Xeon).", "Together these used 5.2 vCPU-hours."]}}